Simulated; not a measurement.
{"formula": "Mg6Ir11B6", "space_group": "Pmmm", "property": "plasma frequency and Fermi velocity", "method": {"name": "r²SCAN", "program": "The DFT code and BoltzTraP2 26.3.1", "known_error": "In our tests on 28 metals, its plasma frequencies missed the measured ones by 13% in the median and were mostly too high, most of all in the magnets Fe and FeSn, at 1.7 and 2.6 times the measured."}, "notes": ["BoltzTraP2 interpolated the bands from 2160 irreducible k-points. The sums over the Fermi surface are at 300 K, without spin–orbit coupling. The plasma frequency is Drude's, unscreened. All electrons are taken to have one mean free path λ, which isn't calculated. Correlations that make electrons heavier are left out."], "structure": {"cell": {"a": 2.912, "b": 8.684, "c": 11.512}, "sites": [["Mg", "1a", 0, 0, 0], ["Mg", "1g", 0, 0.5, 0.5], ["Mg", "2m", 0, 0.3476, 0], ["Mg", "2q", 0, 0, 0.2952], ["Ir", "1d", 0.5, 0, 0.5], ["Ir", "2t", 0.5, 0.5, 0.1914], ["Ir", "4v", 0.5, 0.1769, 0.1449], ["Ir", "4v", 0.5, 0.278, 0.3762], ["B", "2n", 0, 0.1911, 0.5], ["B", "4u", 0, 0.3147, 0.2306]], "relaxed_in": "r²SCAN", "starting_structure": "a guess, made by putting other elements into another crystal's structure, and relaxing or resizing it with learned potentials"}, "values": {"plasma_frequency_eV": 3.42, "rms_fermi_velocity_1e5_m_per_s": 5.9, "resistivity_times_mean_free_path_1e-16_ohm_m2": 26.5, "lowest_plasma_frequency_eV": 2.53, "highest_plasma_frequency_eV": 4.02, "resistivity_times_mean_free_path_along_best_axis_1e-16_ohm_m2": 20.8, "resistivity_times_mean_free_path_along_worst_axis_1e-16_ohm_m2": 42.8}, "ground_state": {"method": "r²SCAN", "program": "dft", "energy_above_hull_meV_per_atom": 0, "magnetic_order": "none"}, "notes_on_the_results": {"notes": ["The plasma frequency is 4.02 eV along a, 3.55 along c and 2.53 along b, with a root mean square of 3.42. On their own k-mesh, these sums have 0.16 states per eV and atom at the Fermi level.", "The resistivity times λ is 20.8 × 10⁻¹⁶ Ω m² along a, 24.0 along c and 42.8 along b, with a harmonic mean of 26.5."]}, "run_times": {"this_property": ["r²SCAN single point with band energies, 12 runs (23 atoms, 168 k-points): from 19 s (bands at 432 k-points) to 79 s (bands at 720 k-points) on 16 vCPUs, summing to 9.4 min.", "BoltzTraP2, band interpolation and Boltzmann transport, 5 runs (23 atoms, 9 bands): from 2 s (56 irreducible k-points) to 24 s (2,160 irreducible k-points) on 4 vCPUs, summing to 40 s.", "Together these used 2.6 vCPU-hours."]}}